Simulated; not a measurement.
{"series": "Adsorption of light diatomic gases on aminated monoclinic HfO₂(001), with 3.8 bridging NH₂ and 3.8 bridging OH per nm²", "what_changes": "the molecule", "about": "These values are gathered from the members' own records, and the series may have further members that aren't given here. A pair of members is compared in the methods that have both. The methods disagree on it if two put it in opposite orders, each by more than any stated margin, and it's otherwise too close to tell if one is within that margin. Signs are counted likewise. A percentage is null where the mean size is within the margin. Agreement between methods doesn't show that they're right.", "quantities": [{"quantity": "adsorption energy, in eV", "methods_and_checks": ["Plane-wave PAW DFT, with one adsorbate in a periodic slab's cell. A learned potential proposed the poses, r²SCAN+rVV10 relaxed the best, and the other functionals took its lowest structure, which they relaxed again on metals and left as it was elsewhere, so another form may be lower in them. Each value is for the lowest structure found in which the adsorbate stays whole, counted from the clean slab and the free adsorbate, and is negative for binding. A member that reacted in every start, or in effect in its lowest structure, is missing. Reactions weren't searched for and no barrier was calculated, so a member with no remark on a lower product may be only metastable too. Members can also differ in their cell, as each one's coverage shows, and unlike surfaces in their slab's thickness and in how fully they're ended."], "members": [{"member": "H2", "note": "0.9 per nm²; no bond to the surface; counted from a metastable form of the clean slab; its class is unchecked against measurements", "r²SCAN+rVV10": -0.13, "rev-vdW-DF2": -0.09, "RPBE-D3": -0.13, "HSE06-D3": -0.14, "ωB97M-V": -0.15}, {"member": "N2", "note": "0.9 per nm²; N bonded to the surface's Hf at 2.71 Å; counted from a metastable form of the clean slab; its class is unchecked against measurements", "r²SCAN+rVV10": -0.25, "rev-vdW-DF2": -0.16, "RPBE-D3": -0.11, "HSE06-D3": -0.21, "ωB97M-V": -0.23}, {"member": "CO", "note": "0.9 per nm²; C bonded to the surface's Hf at 2.50 Å; counted from a metastable form of the clean slab; its class is unchecked against measurements", "r²SCAN+rVV10": -0.46, "rev-vdW-DF2": -0.38, "RPBE-D3": -0.28, "HSE06-D3": -0.39, "ωB97M-V": -0.34}, {"member": "NO", "note": "0.9 per nm²; N bonded to the surface's Hf at 2.52 Å, hydrogen-bonded; counted from a metastable form of the clean slab; its class is unchecked against measurements", "r²SCAN+rVV10": -0.46, "rev-vdW-DF2": -0.39, "RPBE-D3": -0.26, "HSE06-D3": -0.3, "ωB97M-V": -0.31}, {"member": "O2", "note": "0.9 per nm²; O partly bonded to the surface's Hf at 2.99 Å; counted from a metastable form of the clean slab; its class is unchecked against measurements", "r²SCAN+rVV10": -0.21, "rev-vdW-DF2": -0.14, "RPBE-D3": -0.1, "HSE06-D3": -0.14, "ωB97M-V": -0.19}], "agreement": {"margin": 0.05, "all methods": {"on_each_member's_sign": {"agree": 5, "disagree": 0}, "on_each_pair's_order": {"agree": 6, "disagree": 0, "too_close_to_tell": 4}}, "rev-vdW-DF2 against r²SCAN+rVV10": {"on_each_member's_sign": {"agree": 5, "disagree": 0}, "on_each_pair's_order": {"agree": 7, "disagree": 0, "too_close_to_tell": 3}, "mean_difference": 0.07, "mean_absolute_difference_as_percent_of_the_mean_size": 23.2, "mean_absolute_difference_in_changes_between_members_as_percent_of_their_mean_size": 12.1}, "RPBE-D3 against r²SCAN+rVV10": {"on_each_member's_sign": {"agree": 5, "disagree": 0}, "on_each_pair's_order": {"agree": 6, "disagree": 0, "too_close_to_tell": 4}, "mean_difference": 0.126, "mean_absolute_difference_as_percent_of_the_mean_size": 41.7, "mean_absolute_difference_in_changes_between_members_as_percent_of_their_mean_size": 51.6}, "HSE06-D3 against r²SCAN+rVV10": {"on_each_member's_sign": {"agree": 5, "disagree": 0}, "on_each_pair's_order": {"agree": 7, "disagree": 0, "too_close_to_tell": 3}, "mean_difference": 0.066, "mean_absolute_difference_as_percent_of_the_mean_size": 23.2, "mean_absolute_difference_in_changes_between_members_as_percent_of_their_mean_size": 40.7}, "ωB97M-V against r²SCAN+rVV10": {"on_each_member's_sign": {"agree": 5, "disagree": 0}, "on_each_pair's_order": {"agree": 7, "disagree": 0, "too_close_to_tell": 3}, "mean_difference": 0.058, "mean_absolute_difference_as_percent_of_the_mean_size": 21.9, "mean_absolute_difference_in_changes_between_members_as_percent_of_their_mean_size": 48.4}}}]}